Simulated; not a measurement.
{"material": "P-3m1 Co₂AlSi₂(0001) on I4/mmm CaO₂(001)", "family": "metals on semiconductors and insulators", "design": {"substrate": "CaO2", "film": "Co2AlSi2", "fit": 1}, "method": "One abrupt interface between two stoichiometric slabs in vacuum, at 0 K, with the film strained to the substrate. Indices are on the axes of each space group's standard setting. Each crystal was relaxed beforehand in r²SCAN+rVV10 in VASP. The learned potential PET-MAD ranked its faces and endings, and with D3 chose the arrangement, and but for magnetic metals and some other magnets set the film's thinning and inner displacements and each slab's far face, which DFT holds as they are. r²SCAN+rVV10 in our DFT code (PAW, 480 eV, dipole correction) relaxed up to 6 Å on each side of the interface, and the same atoms of each slab alone, for up to three pairs of endings. The values are those of the pair with the highest work of separation less the cost of its two cuts, which is the potential's less what the bare slabs gain in DFT. Band edges are those of the unstrained bulk crystals in HSE06, plus any spin–orbit shift from r²SCAN in VASP, lined up by the atoms' potentials in each slab's middle, and followed to the interface along any field there.", "check_against_measurements": {"summary": "The barriers were compared with published measurements on 249 pairs, whatever face was measured and with a pair's two barriers related by its measured gap, and were 0.45 eV off for electrons and 0.53 for holes (root mean square), with the largest misses on wide gaps. Their differences between two substrates under one metal beat predicting none, though for electrons only narrowly without the gaps of over 5 eV, but those between two metals on one substrate didn't: they were 0.44 eV off against 0.38, though 70% of those measured at 0.2 eV or more had the right sign. The works were compared with those of 62 pairs, mostly from liquid drops on ceramics or glass and then raised by 28% (the median by which the solid metals' calculated surface energies exceed their liquids' measured surface tensions), and were 0.76 J/m² too high on average, most of all on nitrides, SiC and diamond, and their differences were worse than predicting none (1.04 against 0.54 J/m²). The dipole is unchecked. Where two metals' barriers were calculated to differ by 0.65 eV or more, the measured difference was typically a third of that, so a ranking of metals is the calculation's, and may not hold in real contacts. The 25 electron barriers that were calculated at 0.6 eV or less, with 1.5 eV or more for holes, were 0.5 eV too low on average. About a fifth of the library was added after this comparison: most of its magnets, ordered alloys and semimetals, every crystal of over 24 atoms, and those with Pr, Nd or a noble gas. Eleven electron barriers with those metals, seven of them Cr's, were then 0.77 eV off, or 0.43 without Cr on BN, which was 2.2 eV too low. Three more were stopped unfinished.", "properties": {"electron barrier": {"bar": "missed, with an error in a change of substrate of 0.63 eV, against a bar of 0.40 and 1.31 for predicting no change", "least_change_taken_as_resolved": "0.65 eV"}, "hole barrier": {"bar": "missed, with an error in a change of substrate of 0.80 eV, against a bar of 0.40 and 1.71 for predicting no change", "least_change_taken_as_resolved": "0.8 eV"}}, "failed": {"a barrier's change between two metals on one substrate": "an error of 0.44 eV, against a bar of 0.40 and 0.38 for predicting no change", "work of separation": "an error in a change of 1.04 J/m², against a bar of 0.45 and 0.54 for predicting no change"}}, "known_limit": "Against measurements of liquid metals on crystals with a gap, this method's works of separation did worse than predicting no change. They are those of ideal, clean faces, and can be many times the measured ones, above all on diamond, SiC and nitrides. Our DFT code often warns that a k-mesh, which is shifted off Γ, lacks the crystal's symmetry. For 107 bulk crystals with that warning, the HSE06 gaps were within 0.1 eV of VASP's. Its effect on the slabs is untested.", "warnings": ["Nothing tests how far the two crystals would react in time, or whether this interface could be grown. Other faces, endings or oxygen contents can give very different values."], "caution": "Some of these results are doubtful; see the notes after them.", "substrate": {"formula": "CaO2", "space_group": "I4/mmm", "lattice_lengths_A": [3.273, 3.273, 6.634], "face": "(001)", "cells_in_the_ending": 1, "outer_planes_before_relaxing": "O, Ca at 0.8 Å, O at 1.5 Å", "on_the_relaxed_bare_face": "each element's outermost atom lies at a depth of 0.0 Å for O and 0.8 Å for Ca", "hse06_gap_eV": 5.11, "r2scan_rvv10_gap_without_spin_orbit_coupling_eV": 3.51, "spin_orbit_coupling_included": false, "bare_ionisation_energy_eV": 6.45, "bare_electron_affinity_eV": 1.34}, "film": {"formula": "Co2AlSi2", "space_group": "P-3m1", "lattice_lengths_A": [3.884, 3.884, 4.58], "face": "(0001)", "cells_in_the_ending": 1, "outer_planes_before_relaxing": "Si, Co at 0.9 Å, Al at 1.6 Å, Co at 2.3 Å", "on_the_relaxed_bare_face": "each element's outermost atom lies at a depth of 0.0 Å for Si, 0.8 Å for Co and 1.5 Å for Al", "note": "The lattice lengths are the unstrained crystal's, and the bare levels the strained film's.", "bare_work_function_eV": 5.07}, "fit": "5 cells of Co₂AlSi₂(0001) on 6 of CaO₂(001), with [1-100] along [100], in 64.3 Å² and 183 atoms; the film is strained by +1.1% and −2.7% in the plane and +0.7% along its normal", "values": {"electron_barrier_eV": 1.49, "hole_barrier_eV": 3.62, "work_of_separation_J_per_m2": 5.89, "shortest_distance_across_A": 1.58, "interface_dipole_eV": 2.25}, "standard_errors": {}, "definitions": {"electron_barrier_eV": "The substrate's conduction edge less the Fermi level.", "hole_barrier_eV": "The Fermi level less the substrate's valence edge.", "work_of_separation_J_per_m2": "The energy to part the interface into two relaxed slabs, with the film still strained.", "shortest_distance_across_A": "The shortest distance between an atom of the substrate and one of the film.", "interface_dipole_eV": "How far joining raises the film's levels against the substrate's, from where a common vacuum level puts them."}, "search": ["the learned potential PET-MAD, with D3's dispersion, relaxed 32 placings, and has a work of separation of 6.38 J/m² for this one", "CaO₂ ends, before relaxing and in one cell of its face, in O, Ca at 0.8 Å, O at 1.5 Å", "Co₂AlSi₂ ends, before relaxing and in one cell of its face, in Si, Co at 0.9 Å, Al at 1.6 Å, Co at 2.3 Å"], "other_endings": [], "bonding": "shortest distance across 1.58 Å (Si–O, the film's atom first); contacts within 1.17 times their covalent radii and 0.7 Å of both atoms' shortest: Si–O 15.6 per nm² at 1.58–1.75 Å, Al–O 3.1 per nm² at 1.84–1.97 Å, Co–O 7.8 per nm² at 1.99–2.08 Å", "structure": {"cell_A": [[-6.546, 0.0, 0.0], [-3.273, -9.819, 0.0], [0.0, 0.0, 46.08]], "symbols": "O Ca O O Ca O O Ca O O Ca O O Ca O O Ca O O Ca O O Ca O O Ca O O Ca O O Ca O O Ca O O Ca O O Ca O O Ca O O Ca O O Ca O O Ca O O Ca O O Ca O O Ca O O Ca O O Ca O O Ca O O Ca O O Ca O O Ca O O Ca O O Ca O O Ca O O Ca O O Ca O O Ca O O Ca O O Ca O O Ca O Si Co Al Co Si Si Co Al Co Si Si Co Al Co Si Si Co Al Co Si Si Co Al Co Si Si Co Al Co Si Si Co Al Co Si Si Co Al Co Si Si Co Al Co Si Si Co Al Co Si Si Co Al Co Si Si Co Al Co Si Si Co Al Co Si Si Co Al Co Si Si Co Al Co Si", "substrate_atoms": 108, "positions_from_the_learned_potential_A": [[-6.55, -6.56, 6.89], [-4.91, -4.92, 7.71], [-6.55, -6.55, 8.4], [-4.92, -4.9, 10.25], [-6.56, -6.55, 11.01], [-4.91, -4.91, 11.75], [-6.55, -6.55, 13.56], [-4.91, -4.91, 14.31], [-6.55, -6.55, 15.06], [-4.91, -4.91, 16.88], [-6.55, -6.55, 17.63], [-4.91, -4.91, 18.38], [-6.55, -6.55, 20.2], [-4.91, -4.92, 20.64], [-6.57, -6.46, 21.7], [-4.9, -4.99, 24.81], [-6.4, -6.66, 24.05], [-5.64, -6.93, 26.3], [-6.55, -3.28, 6.89], [-4.91, -1.64, 7.71], [-6.55, -3.28, 8.4], [-4.92, -1.63, 10.25], [-6.56, -3.27, 11.01], [-4.91, -1.64, 11.75], [-6.55, -3.27, 13.56], [-4.91, -1.64, 14.31], [-6.55, -3.27, 15.06], [-4.91, -1.64, 16.88], [-6.55, -3.27, 17.63], [-4.91, -1.64, 18.38], [-6.55, -3.27, 20.2], [-4.92, -1.64, 21.14], [-6.49, -3.53, 21.67], [-4.94, -1.64, 23.55], [-6.59, -3.17, 23.94], [-6.18, -2.69, 26.09], [-3.28, -6.56, 6.89], [-1.64, -4.92, 7.71], [-3.27, -6.55, 8.4], [-1.65, -4.9, 10.25], [-3.28, -6.55, 11.01], [-8.18, -4.91, 11.75], [-3.27, -6.55, 13.56], [-8.18, -4.91, 14.31], [-3.27, -6.55, 15.06], [-8.18, -4.91, 16.88], [-3.27, -6.55, 17.63], [-8.18, -4.91, 18.38], [-3.27, -6.55, 20.2], [-8.18, -4.9, 20.69], [-3.09, -6.48, 21.7], [-1.64, -4.87, 24.82], [-3.25, -6.62, 24.07], [-3.08, -7.29, 26.32], [-3.28, -3.28, 6.89], [-1.64, -1.64, 7.71], [-3.27, -3.28, 8.4], [-1.65, -1.63, 10.25], [-3.28, -3.27, 11.01], [-1.64, -1.64, 11.75], [-3.27, -3.27, 13.56], [-1.64, -1.64, 14.31], [-3.27, -3.27, 15.06], [-1.64, -1.64, 16.88], [-3.27, -3.27, 17.63], [-1.64, -1.64, 18.38], [-3.27, -3.27, 20.2], [-1.64, -1.62, 20.97], [-3.34, -3.53, 21.68], [-1.67, -1.74, 23.29], [-3.32, -3.11, 23.99], [-2.7, -2.93, 26.18], [-3.28, -0.01, 6.89], [-4.91, -8.19, 7.71], [-3.27, -0.01, 8.4], [-4.92, -8.18, 10.25], [-6.56, -9.82, 11.01], [-4.91, -8.18, 11.75], [-3.27, 0.0, 13.56], [-4.91, -8.18, 14.31], [-3.27, 0.0, 15.06], [-4.91, -8.18, 16.88], [-3.27, 0.0, 17.63], [-4.91, -8.18, 18.38], [-3.27, 0.0, 20.2], [-4.86, -8.14, 21.16], [-6.63, -9.64, 21.65], [-4.82, -8.05, 23.45], [-3.27, -0.07, 23.81], [-1.91, -0.06, 25.51], [-6.55, -0.01, 6.89], [-8.19, -8.19, 7.71], [-6.55, -0.01, 8.4], [-8.2, -8.18, 10.25], [-3.28, -9.82, 11.01], [-8.18, -8.18, 11.75], [0.0, 0.0, 13.56], [-8.18, -8.18, 14.31], [0.0, 0.0, 15.06], [-8.18, -8.18, 16.88], [0.0, 0.0, 17.63], [-8.18, -8.18, 18.38], [0.0, 0.0, 20.2], [-8.18, -8.2, 20.63], [-9.68, -9.69, 21.68], [-8.01, -8.16, 24.62], [-0.21, -0.11, 23.98], [-5.7, -0.07, 26.19], [-3.22, -1.94, 39.19], [-2.13, -3.91, 38.44], [-1.05, -1.94, 37.76], [-3.24, -1.94, 36.89], [-2.16, -3.91, 36.09], [-3.23, -1.95, 34.66], [-2.14, -3.91, 33.82], [-1.06, -1.95, 33.07], [-3.25, -1.95, 32.32], [-2.15, -3.92, 31.47], [-3.21, -1.96, 30.08], [-2.11, -3.91, 29.24], [-1.07, -1.98, 28.54], [-3.29, -1.95, 27.77], [-1.94, -4.36, 26.41], [-6.5, -3.91, 39.19], [-5.41, -5.87, 38.44], [-4.32, -3.9, 37.76], [-6.51, -3.9, 36.89], [-5.44, -5.87, 36.09], [-6.5, -3.91, 34.66], [-5.42, -5.88, 33.82], [-4.33, -3.91, 33.07], [-6.52, -3.91, 32.32], [-5.42, -5.89, 31.45], [-6.47, -3.97, 30.02], [-5.36, -5.98, 29.22], [-4.3, -3.95, 28.5], [-6.46, -3.93, 27.64], [-5.14, -5.31, 26.45], [-6.5, -7.83, 39.19], [-5.41, -9.8, 38.44], [-4.32, -7.83, 37.76], [-6.51, -7.83, 36.89], [-5.44, -9.8, 36.09], [-6.5, -7.84, 34.66], [-5.42, -9.8, 33.82], [-4.33, -7.84, 33.07], [-6.52, -7.84, 32.32], [-5.46, -9.79, 31.51], [-6.53, -7.8, 30.05], [-5.43, -9.74, 29.3], [-4.35, -7.73, 27.57], [-6.65, -7.91, 27.72], [-2.31, -0.1, 27.03], [-3.22, -5.87, 39.19], [-8.68, -7.83, 38.44], [-7.6, -5.87, 37.76], [-3.24, -5.87, 36.89], [-8.71, -7.83, 36.09], [-3.23, -5.87, 34.66], [-8.69, -7.84, 33.82], [-7.61, -5.88, 33.07], [-3.25, -5.88, 32.32], [-8.72, -7.81, 31.47], [-3.2, -5.86, 30.04], [-8.8, -7.79, 29.25], [-7.53, -5.87, 28.43], [-3.13, -5.79, 27.7], [-8.27, -8.31, 26.26], [-9.77, -9.8, 39.19], [-5.41, -1.94, 38.44], [-7.6, -9.8, 37.76], [-9.78, -9.8, 36.89], [-5.44, -1.94, 36.09], [-9.77, -9.8, 34.66], [-5.42, -1.95, 33.82], [-7.61, -9.8, 33.07], [-9.8, -9.8, 32.32], [-5.45, -1.96, 31.48], [-3.28, -9.74, 30.14], [-5.4, -1.99, 29.25], [-7.64, -9.77, 28.71], [-0.09, -0.0, 27.98], [-5.34, -1.61, 26.95]], "relaxed_positions_A": [[-6.55, -6.56, 6.89], [-4.91, -4.92, 7.71], [-6.55, -6.55, 8.4], [-4.92, -4.9, 10.25], [-6.56, -6.55, 11.01], [-4.91, -4.91, 11.75], [-6.55, -6.55, 13.56], [-4.91, -4.91, 14.31], [-6.55, -6.55, 15.06], [-4.91, -4.91, 16.88], [-6.55, -6.55, 17.63], [-4.91, -4.91, 18.38], [-6.55, -6.55, 20.2], [-4.91, -4.92, 20.68], [-6.59, -6.46, 21.7], [-4.89, -4.96, 24.82], [-6.41, -6.65, 24.15], [-5.61, -6.91, 26.3], [-6.55, -3.28, 6.89], [-4.91, -1.64, 7.71], [-6.55, -3.28, 8.4], [-4.92, -1.63, 10.25], [-6.56, -3.27, 11.01], [-4.91, -1.64, 11.75], [-6.55, -3.27, 13.56], [-4.91, -1.64, 14.31], [-6.55, -3.27, 15.06], [-4.91, -1.64, 16.88], [-6.55, -3.27, 17.63], [-4.91, -1.64, 18.38], [-6.55, -3.27, 20.2], [-4.92, -1.65, 21.24], [-6.51, -3.5, 21.67], [-4.95, -1.64, 23.52], [-6.61, -3.18, 24.01], [-6.12, -2.65, 26.08], [-3.28, -6.56, 6.89], [-1.64, -4.92, 7.71], [-3.27, -6.55, 8.4], [-1.65, -4.9, 10.25], [-3.28, -6.55, 11.01], [-8.18, -4.91, 11.75], [-3.27, -6.55, 13.56], [-8.18, -4.91, 14.31], [-3.27, -6.55, 15.06], [-8.18, -4.91, 16.88], [-3.27, -6.55, 17.63], [-8.18, -4.91, 18.38], [-3.27, -6.55, 20.2], [-8.18, -4.9, 20.73], [-3.13, -6.47, 21.69], [-1.64, -4.87, 24.82], [-3.25, -6.6, 24.17], [-3.08, -7.34, 26.32], [-3.28, -3.28, 6.89], [-1.64, -1.64, 7.71], [-3.27, -3.28, 8.4], [-1.65, -1.63, 10.25], [-3.28, -3.27, 11.01], [-1.64, -1.64, 11.75], [-3.27, -3.27, 13.56], [-1.64, -1.64, 14.31], [-3.27, -3.27, 15.06], [-1.64, -1.64, 16.88], [-3.27, -3.27, 17.63], [-1.64, -1.64, 18.38], [-3.27, -3.27, 20.2], [-1.64, -1.62, 21.07], [-3.34, -3.51, 21.68], [-1.68, -1.73, 23.31], [-3.34, -3.12, 24.1], [-2.61, -2.9, 26.19], [-3.28, -0.01, 6.89], [-4.91, -8.19, 7.71], [-3.27, -0.01, 8.4], [-4.92, -8.18, 10.25], [-6.56, -9.82, 11.01], [-4.91, -8.18, 11.75], [-3.27, 0.0, 13.56], [-4.91, -8.18, 14.31], [-3.27, 0.0, 15.06], [-4.91, -8.18, 16.88], [-3.27, 0.0, 17.63], [-4.91, -8.18, 18.38], [-3.27, 0.0, 20.2], [-4.87, -8.13, 21.23], [-6.64, -9.65, 21.65], [-4.83, -8.04, 23.45], [-3.29, -0.06, 23.85], [-1.95, -0.03, 25.52], [-6.55, -0.01, 6.89], [-8.19, -8.19, 7.71], [-6.55, -0.01, 8.4], [-8.2, -8.18, 10.25], [-3.28, -9.82, 11.01], [-8.18, -8.18, 11.75], [0.0, 0.0, 13.56], [-8.18, -8.18, 14.31], [0.0, 0.0, 15.06], [-8.18, -8.18, 16.88], [0.0, 0.0, 17.63], [-8.18, -8.18, 18.38], [0.0, 0.0, 20.2], [-8.18, -8.2, 20.67], [-9.71, -9.7, 21.68], [-8.03, -8.17, 24.61], [-0.22, -0.1, 24.07], [-5.67, -0.09, 26.18], [-3.21, -1.93, 39.26], [-2.12, -3.9, 38.51], [-1.04, -1.93, 37.83], [-3.22, -1.93, 36.96], [-2.15, -3.9, 36.16], [-3.21, -1.94, 34.73], [-2.13, -3.9, 33.89], [-1.05, -1.94, 33.14], [-3.24, -1.94, 32.39], [-2.14, -3.91, 31.52], [-3.19, -1.96, 30.14], [-2.09, -3.91, 29.29], [-1.05, -1.97, 28.63], [-3.27, -1.94, 27.8], [-1.89, -4.36, 26.46], [-6.48, -3.9, 39.26], [-5.39, -5.86, 38.51], [-4.31, -3.89, 37.83], [-6.5, -3.9, 36.96], [-5.42, -5.86, 36.16], [-6.49, -3.9, 34.73], [-5.4, -5.87, 33.89], [-4.32, -3.9, 33.14], [-6.51, -3.9, 32.39], [-5.41, -5.88, 31.51], [-6.45, -3.95, 30.08], [-5.33, -6.0, 29.26], [-4.29, -3.96, 28.58], [-6.45, -3.91, 27.63], [-5.11, -5.29, 26.5], [-6.48, -7.82, 39.26], [-5.39, -9.79, 38.51], [-4.31, -7.82, 37.83], [-6.5, -7.82, 36.96], [-5.42, -9.79, 36.16], [-6.49, -7.83, 34.73], [-5.4, -9.79, 33.89], [-4.32, -7.83, 33.14], [-6.51, -7.83, 32.39], [-5.46, -9.79, 31.56], [-6.54, -7.79, 30.11], [-5.38, -9.67, 29.35], [-4.36, -7.71, 27.6], [-6.66, -7.9, 27.74], [-2.27, -0.1, 27.07], [-3.21, -5.86, 39.26], [-8.67, -7.82, 38.51], [-7.58, -5.86, 37.83], [-3.22, -5.86, 36.96], [-8.7, -7.82, 36.16], [-3.21, -5.86, 34.73], [-8.68, -7.83, 33.89], [-7.59, -5.87, 33.14], [-3.24, -5.87, 32.39], [-8.71, -7.81, 31.52], [-3.18, -5.84, 30.1], [-8.82, -7.77, 29.29], [-7.51, -5.85, 28.5], [-3.12, -5.78, 27.7], [-8.27, -8.33, 26.29], [-9.76, -9.79, 39.26], [-5.39, -1.93, 38.51], [-7.58, -9.79, 37.83], [-9.77, -9.79, 36.96], [-5.42, -1.93, 36.16], [-9.76, -9.79, 34.73], [-5.4, -1.94, 33.89], [-7.59, -9.79, 33.14], [-9.78, -9.79, 32.39], [-5.44, -1.95, 31.53], [-3.22, -9.78, 30.2], [-5.38, -1.98, 29.29], [-7.61, -9.76, 28.77], [-0.09, 0.0, 28.02], [-5.32, -1.6, 27.01]], "largest_force_eV_per_A": 0.026}, "notes_on_the_results": {"warnings": ["The joined cell has rearranged, moving an atom of O in CaO₂ by 3.1 Å, and another search could end elsewhere.", "The crystals have begun to react or mix, and the values include that. These atoms have lost at least half of their shortest bonds to their own crystal, and are bonded to the other: 9 O of CaO₂ (from O to Si)."]}, "run_times": ["structure search with the learned potential PET-MAD and D3 (183 atoms): 449 s on 16 vCPUs (Intel Xeon).", "r²SCAN+rVV10 potentials and edges of a bulk crystal in our DFT code (3 atoms): 4 s on 16 vCPUs (AMD EPYC).", "HSE06 band edges of a bulk crystal in our DFT code (3 atoms): 6 s on 16 vCPUs (AMD EPYC).", "r²SCAN+rVV10 relaxation of a slab in our DFT code, 3 runs (75 to 183 atoms): 31 to 795 s each on 16 vCPUs (AMD EPYC, Intel Xeon).", "r²SCAN+rVV10 single point of a slab in our DFT code (183 atoms): 471 s on 60 vCPUs (AMD EPYC).", "r²SCAN+rVV10 single point of a slab in our DFT code, 2 runs (75 to 108 atoms): 34 to 171 s each on 16 vCPUs (AMD EPYC, Intel Xeon)."]}